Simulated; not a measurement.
{"series": "Ni in place of W at the dislocations of W", "what_changes": "the dislocation", "about": "These values are gathered from the members' own records, and the series may have further members that aren't given here. A pair of members is compared in the methods that have both. The methods disagree on it if two put it in opposite orders, each by more than any stated margin, and it's otherwise too close to tell if one is within that margin. Signs are counted likewise. A percentage is null where the mean size is within the margin. Agreement between methods doesn't show that they're right.", "quantities": [{"quantity": "the binding energy at the best place found, in eV (positive for attraction)", "methods_and_checks": ["Plane-wave PAW DFT, on periodic arrays of dislocations 1 to 4 nm apart. PBEsol relaxed the structures, or RPBE those of Fe, Co and Ni, and the other methods are single points. This kind of calculation narrowly missed its check against measurements. r²SCAN gave 9 of 13 bindings within a factor of 1.5 (median error 18%), while H in Al, N in Fe, O in Ta and Ag in Al were 36 to 70% too weak. Differences between like cases had 13 of 16 signs right, but a median error of 53%, where 50% was allowed. That covers only the hosts Al, Fe, Ni, Cu, Ag, Ta and W."], "members": [{"member": "1/2⟨111⟩ 71° mixed dislocation", "PBEsol": 1.65, "r²SCAN": 1.66, "RPBE": 1.46}, {"member": "1/2⟨111⟩ edge dislocation", "PBEsol": 1.81, "r²SCAN": 1.96, "RPBE": 1.68}, {"member": "1/2⟨111⟩ screw dislocation", "PBEsol": 1.09, "r²SCAN": 1.07, "RPBE": 0.99}, {"member": "⟨100⟩ edge dislocation", "PBEsol": 2.54, "r²SCAN": 2.58, "RPBE": 2.31}], "agreement": {"margin": 0.03, "all methods": {"on_each_member's_sign": {"agree": 4, "disagree": 0}, "on_each_pair's_order": {"agree": 6, "disagree": 0}}, "r²SCAN against PBEsol": {"on_each_member's_sign": {"agree": 4, "disagree": 0}, "on_each_pair's_order": {"agree": 6, "disagree": 0}, "mean_difference": 0.045, "mean_absolute_difference_as_percent_of_the_mean_size": 3.1, "mean_absolute_difference_in_changes_between_members_as_percent_of_their_mean_size": 12.0}, "RPBE against PBEsol": {"on_each_member's_sign": {"agree": 4, "disagree": 0}, "on_each_pair's_order": {"agree": 6, "disagree": 0}, "mean_difference": -0.163, "mean_absolute_difference_as_percent_of_the_mean_size": 9.2, "mean_absolute_difference_in_changes_between_members_as_percent_of_their_mean_size": 10.0}}}]}